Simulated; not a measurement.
{"title": "Diffusion of Ta through V₂AlC, as an interstitial", "series": ["Guests in V₂AlC, between the sites", "Ta in conducting carbides, between the sites"], "method": "Plane-wave PAW DFT in our DFT code, in a neutral periodic cell of the ideal crystal, of fixed size, at 0 K, with no zero-point energy or spin–orbit coupling. The learned potential PET-OMat-S 1.0 proposed starting structures, and gives none of the values. r²SCAN relaxed them with quicker settings: a 2×2×2 k-mesh, a smearing of 0.2 eV, coarser grids, larger cores for a host's late metals, and plane waves that fade out around 390 eV. r²SCAN's energies are single points at those structures, on a 6×6×5 mesh (interpolated from a coarser one) with that cutoff at 390 eV and a search for lower electronic and magnetic states, and are extrapolated from a smearing of 0.1 eV to none. PBEsol, RPBE and optB86b-vdW gave single points on the coarse mesh, with spin only where r²SCAN has moments and with those structures stretched to each one's own lattice, and take r²SCAN's correction for the mesh. Tantalum has 13 valence electrons.", "search": "The potential found 38 forms and tried 154 paths between them. r²SCAN then made 33 relaxations, screened the saddles that could matter by single points, and made 18 climbing-image elastic bands, from bent starts. No saddle's vibrations were calculated. The search lets the guest push out a host atom that stays near, but adds no other defect to the ideal crystal. This is diffusion through the perfect lattice, while in a real film grain boundaries are often much faster.", "definitions": "The migration barrier is the highest saddle of the lowest path found on which the guest can travel without end, over the defect's lowest form. The highest saddle over the guest's own element is the solution energy plus the barrier. The guest comes from body-centred cubic Ta. The host's formation energy takes its carbon from diamond. A relaxation volume is by how much the defect would swell the crystal at a fixed shape (which the bulk modulus also assumes), and directions are on the conventional cell's three axes.", "known_errors": "Interstitials' barriers in compounds haven't been checked against measurements. In tests, a final mesh 1.6 times as dense moved 9 barriers by 0.01 eV on average (0.4% of their size, and 0.03 eV at most), and 21 vacancies' formation energies by 0.03 eV on average (1.4% of their size, and 0.13 eV at most). Cells of twice the size moved 14 barriers by 0.09 eV on average (3.0% of their size, and 0.39 eV at most), and 12 vacancies' formation energies by 0.07 eV on average (2.3% of their size, and 0.29 eV at most). VASP in our DFT code's place moved 7 barriers by 0.01 eV on average (0.3% of their size, and 0.02 eV at most), and 4 vacancies' formation energies by 0.01 eV on average (0.3% of their size, and 0.02 eV at most). The search can miss a lower path or form. Of 53 routes that a test searched again, twice as hard and with other potentials, 4 ended with a saddle or a resting form over 0.1 eV lower, and 2 with one that much higher, by up to 23% of the barrier. ", "host": {"name": "V₂AlC", "structure": "layered MAX phase", "space_group": "P6_3/mmc (194)", "r²SCAN lattice constants, Å": [2.886, 2.886, 13.119], "r²SCAN bulk modulus, GPa": 185, "supercell": "128 sites, at least 11.54 Å from their images", "formation energy, eV per atom": {"r²SCAN": -0.62, "PBEsol": -0.58, "RPBE": -0.56, "optB86b-vdW": -0.57}}, "values": {"migration barrier, eV": {"r²SCAN": 1.86, "PBEsol": 1.66, "RPBE": 1.63, "optB86b-vdW": 1.63}, "solution energy, eV": {"r²SCAN": 4.15, "PBEsol": 4.25, "RPBE": 3.96, "optB86b-vdW": 4.02}, "highest saddle over the guest's own element, eV": {"r²SCAN": 6.02, "PBEsol": 5.91, "RPBE": 5.6, "optB86b-vdW": 5.64}, "directions": "That barrier is for travel within the (0 0 1) plane or any equivalent.", "migration barrier in all three dimensions (an upper bound), eV": {"r²SCAN": 5.53, "PBEsol": 5.26, "RPBE": 5.17, "optB86b-vdW": 5.2}, "agreement": "r²SCAN, PBEsol, RPBE and optB86b-vdW put the migration barrier from 1.63 to 1.86 eV, a spread of 12% of r²SCAN's value."}, "rates": {"about": "Each is log₁₀ of a rate in s⁻¹, as ν exp(−E/kT) with that functional's energy. ν is 1.8 THz, the frequency in a sine-shaped well of the limiting hop's r²SCAN height, length and mass. That leaves out the entropy and the number of equivalent hops, which can add two or more decades, and an error of 0.1 eV is 0.75 decades at 400 °C.", "one interstitial's passages over the highest saddle": {"100 °C": {"r²SCAN": -12.9, "PBEsol": -10.2, "RPBE": -9.8, "optB86b-vdW": -9.7}, "400 °C": {"r²SCAN": -1.7, "PBEsol": -0.2, "RPBE": 0.0, "optB86b-vdW": 0.1}, "800 °C": {"r²SCAN": 3.5, "PBEsol": 4.4, "RPBE": 4.6, "optB86b-vdW": 4.6}}}, "the lowest form, in r²SCAN": {"form": "The guest is on a site of V, 0.15 Å from its centre. Empty or shared site: Al (3.9 Å from the guest). An atom of V (3.2 Å from the guest) lies off the sites, 2.23 Å from an atom of Al. An atom of Al (4.8 Å from the guest) lies off the sites, 2.23 Å from an atom of V.", "guest's nearest atoms' distances, Å": {"C": [2.11, 2.13, 2.14], "Al": [2.74, 2.75]}, "guest's moment, μB": 0.0, "relaxation volume, Å³": 20.5, "atoms around the guest (x y z from it, Å)": "C 1.46 -0.82 -1.29; C -1.49 -0.82 -1.29; C -0.02 1.72 -1.27; Al 1.45 1.07 2.06; Al -1.54 0.95 2.06; Al -0.25 -1.86 2.06; V 1.40 -2.50 -0.15; V 2.88 0.03 -0.09; V -0.01 -1.63 -2.41; V 1.43 0.87 -2.39; V -1.49 -2.51 -0.20; V -2.93 0.02 -0.13; V -1.46 0.87 -2.39; V -1.47 2.55 -0.14; V 1.44 2.57 -0.15; V 2.03 -1.42 2.02"}, "the highest saddle, in r²SCAN": {"on a hop in which": "an atom of Al moves 3.09 Å, an atom of Al moves 3.07 Å, the guest moves 2.93 Å, an atom of Al moves 1.59 Å and an atom of Al moves 1.53 Å", "guest's nearest atoms' distances, Å": {"Al": [2.43, 2.43, 2.61, 2.67], "V": [2.5, 2.5, 2.98, 2.98, 2.98, 2.98]}, "guest's moment, μB": 0.0, "relaxation volume, Å³": 22.6, "atoms around the guest (x y z from it, Å)": "Al 1.50 -1.92 0.00; Al -0.91 2.26 0.00; V -0.94 -0.54 2.26; V -0.94 -0.54 -2.26; Al 2.26 1.30 0.00; Al -2.31 -1.33 0.00; V 2.01 -0.47 2.15; V 2.01 -0.47 -2.15; V 0.60 1.98 2.15; V 0.60 1.98 -2.15; C 0.56 0.33 3.30; C 0.56 0.33 -3.30"}, "path": {"about": "Energies here are r²SCAN's with the quicker settings, over form A, which is the lowest with the final ones. These hops can be repeated without end, and each round advances the guest by 2.5 Å along [2 1 0] on average.", "forms": {"A": {"energy, eV": 0.0, "form": "The guest is on a site of V, 0.15 Å from its centre. Empty or shared site: Al (3.9 Å from the guest). An atom of V (3.2 Å from the guest) lies off the sites, 2.23 Å from an atom of Al. An atom of Al (4.8 Å from the guest) lies off the sites, 2.23 Å from an atom of V."}, "B": {"energy, eV": 0.37, "form": "The guest is on a site of Al, 0.1 Å from its centre. An atom of Al (3.1 Å from the guest) lies off the sites, 2.24 Å from an atom of Al."}}, "hops": [{"from": "B", "to": "B", "in which": "an atom of Al moves 3.09 Å, an atom of Al moves 3.07 Å, the guest moves 2.93 Å, an atom of Al moves 1.59 Å and an atom of Al moves 1.53 Å", "top, eV": 1.85}]}, "run_times": ["r²SCAN relaxation of the perfect supercell, in our DFT code (128 atoms): 65 s on 16 vCPUs (AMD EPYC).", "r²SCAN single points at the full cutoff, on the fine mesh with a search for lower electronic states, and on the coarse mesh, in our DFT code (128 atoms): 1,558 s on 16 vCPUs (AMD EPYC).", "single points in PBEsol, RPBE, optB86b-vdW, in our DFT code (128 atoms): 207 s on 8 vCPUs (AMD EPYC).", "relaxations of a reference crystal or molecule in each functional, in our DFT code, 10 runs (1 to 8 atoms): 4 to 51 s each on 8 vCPUs (AMD EPYC, Intel Xeon).", "a search for forms and paths with the learned potential PET-OMat-S 1.0, which only proposes structures, 2 runs (129 atoms): 2,569 to 2,715 s each on 8 vCPUs (AMD EPYC, Intel Xeon).", "a stretch of the search for the lowest path, which is many r²SCAN relaxations and elastic bands, in our DFT code (129 atoms): 1,442 s on one H100.", "r²SCAN single points at the full cutoff, on the fine mesh with a search for lower electronic states, and on the coarse mesh, in our DFT code, 4 runs (129 atoms): 56 to 78 s each on one H100.", "single points in PBEsol, RPBE, optB86b-vdW, in our DFT code (129 atoms): 62 s on one H100."]}